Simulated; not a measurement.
{"series": "Thermal ALD on θ-CuAl₂(101) with Al(N(CH3)2)3 and then H2", "what_changes": "the metal's precursor", "about": "These values are gathered from the members' own records, and the series may have further members that aren't given here. A pair of members is compared in the methods that have both. The methods disagree on it if two put it in opposite orders, each by more than any stated margin, and it's otherwise too close to tell if one is within that margin. Signs are counted likewise. A percentage is null where the mean size is within the margin. Agreement between methods doesn't show that they're right.", "quantities": [{"quantity": "the lowest temperature at which the film grows, limited or not, in K", "methods_and_checks": ["Our own mean-field simulations of thermal ALD on one face of the film, every 25 °C from 50 to 650 °C, with rate constants from plane-wave DFT: rev-vdW-DF2's structures and vibrations, and each functional's single points. Doses are 10 Pa of the precursor for 2 s and 100 Pa of each co-reactant for 10 s. optB88-vdW is close kin to rev-vdW-DF2, and RPBE has no dispersion, which can give a molecule a false barrier to landing. The model has only the film's own surface and buries free carbon only where a quantity says so, so it can miss the decomposition that ends a real window. It assumes that by-products never return, so that an uphill cycle can run, that a dose of Si or B limits itself, and that just one layer of a compound film can react in a cycle, and mixes freely. It also assumes that H and a co-reactant's own species don't crowd the precursor's, though in DFT's layers they do. Many windows rest on that, so a note gives rev-vdW-DF2's value with shared crowding where it differs. Each cycle has its own list of steps, whose choice can change a carbon-bearing precursor's growth hundreds of times, and decide whether there is any. A full layer can jam, since a step's products need their whole size in it, which can give a false lack of growth. Growth can be very sensitive to those sizes: making one residue 7% smaller cut one cycle's a hundredfold, and giving fragments that differ only in H their own sizes, in place of one, moved some onsets by over 200 K, in several functionals alike. Growth counts as the film's where it's near its composition, the precursor doesn't go on depositing with its residues, and no one foreign solid stays favoured, with over one atom a nm² of its foreign elements on the face, through all the doses (in unlimited growth, the precursor's) of the last cycle, or of most of the last ones where they swing. One usually is after some dose, so a real film may be impure. Growth doesn't count as self-limited where a longer dose of the precursor, or of a co-reactant with Al or Zn, was found to raise the deposit steeply, to several layers. All four functionals put every checked deposition from a halide, a carbonyl or RuO4 too far uphill, by about half of its enthalpy's mean size, so a lack of growth, or etching, may be false even where they agree. This model missed our pass mark against published processes (70% of each outcome right, and temperatures within 50 K, better than guessing their median and 75% in order). So did an earlier version, whose cases guided its changes. It ran at its own doses, on flat faces, and is fitted to no case, but wasn't built blind to any. Growth counted, self-limited or not, at any temperature that the paper tried, unless one foreign solid stayed favoured. The figures are rev-vdW-DF2's. Its new cases are too few for a pass. Of 6 processes that grew the metal, it grew it in 3, but all of those are just old cases with one more dose. In 6 that grew an oxide or a nitride, it grew no metal, but nothing else either. For 7 precursors, its temperatures of decomposition were a mean 219 K from the published ones (42% of the absolute temperature; +162 K with its sign), or 120 K (23%; +40 K) if their carbon can become graphite, against 85 K for guessing their median. Many of the published ones are only upper bounds, and one is disputed. On the old cases, which are no test of the changes, it grew the metal in 19 of the 24 that did (RPBE in 4, and rev-vdW-DF2 in 2 if every adsorbate crowds every other), and wrongly in 3 of the 11 that didn't. It was off by 78 K (16%; +58 K) in 18 lowest reported temperatures of growth, against 47 K for guessing, and by 267 K (50%; +255 K) in 8 of decomposition, or 126 K (24%; +37 K) with graphite, against 86 K. Temperatures outside 50 to 650 °C count as those ends, and without graphite 9 of the 15 precursors didn't decompose below 650 °C. Most of the processes that grew the metal burn the ligands of Ru, Rh or Ir, and none confirms the model's growth from a chloride, or of a silicide or an aluminide. The model also missed our pass mark on published processes for Co, Cu, Ni, Pt, W and four nitrides, with no silicide or aluminide among them. They were listed beforehand, but the model was then changed after runs on closely related cycles, and a few weren't calculated. In rev-vdW-DF2 it grew the metal in 13 of 15 that did (7 if every adsorbate crowds every other, and 4 in RPBE), though two of those were only a Cu precursor's own decomposition. The count stayed at 13 until more of nitrogen's steps were added, which made it 14, but that came after these results had been seen, so the gain is no test. It grew the metal in just 2 of 12 more that had been set aside as poorer tests. It grew a conducting nitride in 2 of 10 that did, and only from 450 °C. Of 28 that gave an oxide, another nitride or nothing, it wrongly grew the conductor in 11 (4 with that crowding), and nothing in 14. With O₂ or O₃ as the only co-reactant, all 12 processes of Co, Cu, Ni and W really gave oxides, but it gave the metal in 7. It was off by a mean 122 K (23% of the absolute temperature; +89 K with its sign) in 11 lowest reported temperatures of growth, most of all on the nitrides, against 79 K for guessing their median. In 11 temperatures of decomposition, many only bounds and none on Cu or Ni, it was off by 264 K (51%; +264 K), or 135 K (26%; +84 K) with graphite, against 66 K. Those figures count as 650 °C the 2 that didn't grow below that, and the 7 that didn't decompose (1 with graphite)."], "members": [{"member": "Cu(P(CH3)3)(acac)", "note": "None up to 923 K in rev-vdW-DF2, r²SCAN+rVV10, optB88-vdW and RPBE. Any metal from the precursor by itself grows at this compound face's rates, though it would soon cover the face, so such growth may be false. As the precursor lands, a ligand already lets go of much of its hold on the metal, so its binding includes that, and its first barriers aren't those of the whole molecule. Whether a search finds such a form is partly chance, and can make similar precursors' binding differ by over 2 eV. The precursor's carbon has no sink in the model's main runs, so any that stays shuts the face, and limits the growth by assumption. A lack of deposition by the precursor alone, or a window's upper end, is therefore no sign that it's stable. In the other limit, if its carbon can also become graphite with no barrier, which may be too easy, the precursor alone still stops up to 650 °C in rev-vdW-DF2. Other residues, or fragments that don't reach bare C, can still shut the face, so that is no sign of stability either. Near or below the simulated amounts of Cu* and O*, DFT's layers rebuild the face or react, so their saturation is unsure, and a real face may go on reacting."}, {"member": "Cu(P(CH3)3)Cp", "note": "None up to 923 K in rev-vdW-DF2, r²SCAN+rVV10 and optB88-vdW. As the precursor lands, a ligand already lets go of much of its hold on the metal, so its binding includes that, and its first barriers aren't those of the whole molecule. Whether a search finds such a form is partly chance, and can make similar precursors' binding differ by over 2 eV. The precursor's carbon has no sink in the model's main runs, so any that stays shuts the face, and limits the growth by assumption. A lack of deposition by the precursor alone, or a window's upper end, is therefore no sign that it's stable. In the other limit, if its carbon can also become graphite with no barrier, which may be too easy, the precursor alone first goes on depositing at 350 °C in rev-vdW-DF2. Only bare C atoms and chains become graphite, so any other fragments can jam the face, and delay that by over 100 K. In rev-vdW-DF2 at 350 to 400 °C a dose converts or removes nearly all of the main solid in the one layer within reach, so with a deeper reach it might go on. Near or below the simulated amounts of Cu* and N(CH3)2*, DFT's layers rebuild the face or react, so their saturation is unsure, and a real face may go on reacting.", "RPBE": 723.0}, {"member": "Cu(acac)2", "note": "None up to 923 K in rev-vdW-DF2, r²SCAN+rVV10, optB88-vdW and RPBE. Any metal from the precursor by itself grows at this compound face's rates, though it would soon cover the face, so such growth may be false. As the precursor lands, a ligand already lets go of much of its hold on the metal, so its binding includes that, and its first barriers aren't those of the whole molecule. Whether a search finds such a form is partly chance, and can make similar precursors' binding differ by over 2 eV. The precursor's carbon has no sink in the model's main runs, so any that stays shuts the face, and limits the growth by assumption. A lack of deposition by the precursor alone, or a window's upper end, is therefore no sign that it's stable. In the other limit, if its carbon can also become graphite with no barrier, which may be too easy, the precursor alone still stops up to 650 °C in rev-vdW-DF2. Other residues, or fragments that don't reach bare C, can still shut the face, so that is no sign of stability either. At 275 °C in RPBE the cycles don't settle, but swing, and their mean is given. Such swings need the model's uniform layer, and may not be real. Near or below the simulated amounts of Cu* and O*, DFT's layers rebuild the face or react, so their saturation is unsure, and a real face may go on reacting."}, {"member": "Cu(dmap)2", "note": "None up to 923 K in rev-vdW-DF2, r²SCAN+rVV10, optB88-vdW and RPBE. As the precursor lands, a ligand already lets go of much of its hold on the metal, so its binding includes that, and its first barriers aren't those of the whole molecule. Whether a search finds such a form is partly chance, and can make similar precursors' binding differ by over 2 eV. The precursor's carbon has no sink in the model's main runs, so any that stays shuts the face, and limits the growth by assumption. A lack of deposition by the precursor alone, or a window's upper end, is therefore no sign that it's stable. In the other limit, if its carbon can also become graphite with no barrier, which may be too easy, the precursor alone still stops up to 650 °C in rev-vdW-DF2. Other residues, or fragments that don't reach bare C, can still shut the face, so that is no sign of stability either. Near or below the simulated amounts of Cu*, dmap* and O*, DFT's layers rebuild the face or react, so their saturation is unsure, and a real face may go on reacting."}, {"member": "Cu(hfac)(cod)", "note": "None up to 923 K in rev-vdW-DF2, r²SCAN+rVV10, optB88-vdW and RPBE. As the precursor lands, a ligand already lets go of much of its hold on the metal, so its binding includes that, and its first barriers aren't those of the whole molecule. Whether a search finds such a form is partly chance, and can make similar precursors' binding differ by over 2 eV. The precursor's carbon has no sink in the model's main runs, so any that stays shuts the face, and limits the growth by assumption. A lack of deposition by the precursor alone, or a window's upper end, is therefore no sign that it's stable. In the other limit, if its carbon can also become graphite with no barrier, which may be too easy, the precursor alone still stops up to 650 °C in rev-vdW-DF2. Other residues, or fragments that don't reach bare C, can still shut the face, so that is no sign of stability either. Near or below the simulated amounts of F* and O*, DFT's layers rebuild the face or react, so their saturation is unsure, and a real face may go on reacting."}, {"member": "Cu(hfac)(vtms)", "note": "None up to 923 K in rev-vdW-DF2, r²SCAN+rVV10, optB88-vdW and RPBE. The cycles already deposit from 648 K in r²SCAN+rVV10 (solid Al2O3), and only the favouring of that solid keeps this from counting. How much of it would form wasn't calculated. As the precursor lands, a ligand already lets go of much of its hold on the metal, so its binding includes that, and its first barriers aren't those of the whole molecule. Whether a search finds such a form is partly chance, and can make similar precursors' binding differ by over 2 eV. The precursor's carbon has no sink in the model's main runs, so any that stays shuts the face, and limits the growth by assumption. A lack of deposition by the precursor alone, or a window's upper end, is therefore no sign that it's stable. In the other limit, if its carbon can also become graphite with no barrier, which may be too easy, the precursor alone still stops up to 650 °C in rev-vdW-DF2. Other residues, or fragments that don't reach bare C, can still shut the face, so that is no sign of stability either. Near or below the simulated amounts of F* and O*, DFT's layers rebuild the face or react, so their saturation is unsure, and a real face may go on reacting."}, {"member": "Cu(hfac)2", "note": "None up to 923 K in rev-vdW-DF2, r²SCAN+rVV10, optB88-vdW and RPBE. The cycles already deposit from 848 K in rev-vdW-DF2 (solid Al2O3) and 573 K in r²SCAN+rVV10 (solid C), and only the favouring of that solid keeps this from counting. How much of it would form wasn't calculated. As the precursor lands, a ligand already lets go of much of its hold on the metal, so its binding includes that, and its first barriers aren't those of the whole molecule. Whether a search finds such a form is partly chance, and can make similar precursors' binding differ by over 2 eV. The precursor's carbon has no sink in the model's main runs, so any that stays shuts the face, and limits the growth by assumption. A lack of deposition by the precursor alone, or a window's upper end, is therefore no sign that it's stable. In the other limit, if its carbon can also become graphite with no barrier, which may be too easy, the precursor alone still stops up to 650 °C in rev-vdW-DF2. Other residues, or fragments that don't reach bare C, can still shut the face, so that is no sign of stability either. Near or below the simulated amounts of F* and O*, DFT's layers rebuild the face or react, so their saturation is unsure, and a real face may go on reacting."}, {"member": "[Cu(Me-amd)]2", "note": "None up to 923 K in rev-vdW-DF2, r²SCAN+rVV10, optB88-vdW and RPBE. Any metal from the precursor by itself grows at this compound face's rates, though it would soon cover the face, so such growth may be false. As the precursor lands, a ligand already lets go of much of its hold on the metal, so its binding includes that, and its first barriers aren't those of the whole molecule. Whether a search finds such a form is partly chance, and can make similar precursors' binding differ by over 2 eV. The precursor's carbon has no sink in the model's main runs, so any that stays shuts the face, and limits the growth by assumption. A lack of deposition by the precursor alone, or a window's upper end, is therefore no sign that it's stable. In the other limit, if its carbon can also become graphite with no barrier, which may be too easy, the precursor alone first goes on depositing at 400 °C in rev-vdW-DF2. Only bare C atoms and chains become graphite, so any other fragments can jam the face, and delay that by over 100 K. Growth counts as self-limited at 300 to 400 °C in RPBE, though it's unlimited at a lower temperature. Only thresholds tell the two apart, so it may still rise in step with the dose. In rev-vdW-DF2 at 375 to 400 °C a dose converts or removes nearly all of the main solid in the one layer within reach, so with a deeper reach it might go on. Near or below the simulated amounts of Cu*, Me-amd*, C* and N*, DFT's layers rebuild the face or react, so their saturation is unsure, and a real face may go on reacting."}, {"member": "[Cu(iPr-amd)]2", "note": "None up to 923 K in rev-vdW-DF2, r²SCAN+rVV10, optB88-vdW and RPBE. With shared crowding, 898 K. The cycles already deposit from 723 K in r²SCAN+rVV10 (solid AlN), and only the favouring of that solid keeps this from counting. How much of it would form wasn't calculated. Any metal from the precursor by itself grows at this compound face's rates, though it would soon cover the face, so such growth may be false. As the precursor lands, a ligand already lets go of much of its hold on the metal, so its binding includes that, and its first barriers aren't those of the whole molecule. Whether a search finds such a form is partly chance, and can make similar precursors' binding differ by over 2 eV. The precursor's carbon has no sink in the model's main runs, so any that stays shuts the face, and limits the growth by assumption. A lack of deposition by the precursor alone, or a window's upper end, is therefore no sign that it's stable. In the other limit, if its carbon can also become graphite with no barrier, which may be too easy, the precursor alone first goes on depositing at 400 °C in rev-vdW-DF2. Only bare C atoms and chains become graphite, so any other fragments can jam the face, and delay that by over 100 K. Growth counts as self-limited at 275 to 400 °C in RPBE, though it's unlimited at a lower temperature. Only thresholds tell the two apart, so it may still rise in step with the dose. At 300 °C in r²SCAN+rVV10; 325 °C in optB88-vdW the cycles don't settle, but swing, and their mean is given. Such swings need the model's uniform layer, and may not be real. In rev-vdW-DF2 at 350 to 400 °C a dose converts or removes nearly all of the main solid in the one layer within reach, so with a deeper reach it might go on. Near or below the simulated amounts of Cu*, N(CH3)2*, C* and N*, DFT's layers rebuild the face or react, so their saturation is unsure, and a real face may go on reacting."}, {"member": "[CuCl]3", "note": "None up to 923 K in r²SCAN+rVV10. With shared crowding, 823 K. For this halide the functionals may err downhill. rev-vdW-DF2's enthalpy of 1/4 [CuCl]4(g) → Cu(s) + 1/2 Cl2(g) at 25 °C is 0.72 eV, 28% under ωB97M-V's 1.00 (which uses the metal's measured sublimation), and optB88-vdW's is near it. So their growth, above all by the precursor alone, may be false or begin too cold. Any metal from the precursor by itself grows at this compound face's rates, though it would soon cover the face, so such growth may be false. In rev-vdW-DF2 CuCl's dose is over 10,000 times its vapour pressure at 50 °C, so it would probably just condense there. The model doesn't let it, so any growth there may be false. In rev-vdW-DF2 at 225 to 400 °C a dose converts or removes nearly all of the main solid in the one layer within reach, so with a deeper reach it might go on. Near or below the simulated amounts of Cu* and Cl*, DFT's layers rebuild the face or react, so their saturation is unsure, and a real face may go on reacting.", "rev-vdW-DF2": 598.0, "optB88-vdW": 598.0, "RPBE": 748.0}, {"member": "[CuI]3", "note": "With shared crowding, none. For this halide the functionals may err downhill. rev-vdW-DF2's enthalpy of 1/4 [CuI]4(g) → Cu(s) + 1/2 I2(g) at 25 °C is 0.16 eV, 62% under ωB97M-V's 0.42 (which uses the metal's measured sublimation), and optB88-vdW's is near it. So their growth, above all by the precursor alone, may be false or begin too cold. Any metal from the precursor by itself grows at this compound face's rates, though it would soon cover the face, so such growth may be false. In rev-vdW-DF2 CuI's dose is over 10,000 times its vapour pressure at 50 to 175 °C, so it would probably just condense there. The model doesn't let it, so any growth there may be false. Near or below the simulated amounts of Cu* and I*, DFT's layers rebuild the face or react, so their saturation is unsure, and a real face may go on reacting.", "rev-vdW-DF2": 773.0, "r²SCAN+rVV10": 848.0, "optB88-vdW": 798.0, "RPBE": 748.0}], "agreement": {"margin": 25.0, "all methods but RPBE": {"on_each_member's_sign": {"agree": 2, "disagree": 0}, "on_each_pair's_order": {"agree": 1, "disagree": 0}}, "all methods": {"on_each_member's_sign": {"agree": 2, "disagree": 0}, "on_each_pair's_order": {"agree": 0, "disagree": 0, "too_close_to_tell": 1}}, "optB88-vdW against rev-vdW-DF2": {"on_each_member's_sign": {"agree": 2, "disagree": 0}, "on_each_pair's_order": {"agree": 1, "disagree": 0}, "mean_difference": 12.5, "mean_absolute_difference_as_percent_of_the_mean_size": 1.8, "mean_absolute_difference_in_changes_between_members_as_percent_of_their_mean_size": 14.3}, "RPBE against rev-vdW-DF2": {"on_each_member's_sign": {"agree": 2, "disagree": 0}, "on_each_pair's_order": {"agree": 0, "disagree": 0, "too_close_to_tell": 1}, "mean_difference": 62.5, "mean_absolute_difference_as_percent_of_the_mean_size": 12.8, "mean_absolute_difference_in_changes_between_members_as_percent_of_their_mean_size": 100.0}}}, {"quantity": "the lowest temperature at which the precursor by itself goes on depositing its metal, or a carbide, nitride, oxide or phosphide of it, in K", "methods_and_checks": ["Our own mean-field simulations of thermal ALD on one face of the film, every 25 °C from 50 to 650 °C, with rate constants from plane-wave DFT: rev-vdW-DF2's structures and vibrations, and each functional's single points. Doses are 10 Pa of the precursor for 2 s and 100 Pa of each co-reactant for 10 s. optB88-vdW is close kin to rev-vdW-DF2, and RPBE has no dispersion, which can give a molecule a false barrier to landing. The model has only the film's own surface and buries free carbon only where a quantity says so, so it can miss the decomposition that ends a real window. It assumes that by-products never return, so that an uphill cycle can run, that a dose of Si or B limits itself, and that just one layer of a compound film can react in a cycle, and mixes freely. It also assumes that H and a co-reactant's own species don't crowd the precursor's, though in DFT's layers they do. Many windows rest on that, so a note gives rev-vdW-DF2's value with shared crowding where it differs. Each cycle has its own list of steps, whose choice can change a carbon-bearing precursor's growth hundreds of times, and decide whether there is any. A full layer can jam, since a step's products need their whole size in it, which can give a false lack of growth. Growth can be very sensitive to those sizes: making one residue 7% smaller cut one cycle's a hundredfold, and giving fragments that differ only in H their own sizes, in place of one, moved some onsets by over 200 K, in several functionals alike. Growth counts as the film's where it's near its composition, the precursor doesn't go on depositing with its residues, and no one foreign solid stays favoured, with over one atom a nm² of its foreign elements on the face, through all the doses (in unlimited growth, the precursor's) of the last cycle, or of most of the last ones where they swing. One usually is after some dose, so a real film may be impure. Growth doesn't count as self-limited where a longer dose of the precursor, or of a co-reactant with Al or Zn, was found to raise the deposit steeply, to several layers. All four functionals put every checked deposition from a halide, a carbonyl or RuO4 too far uphill, by about half of its enthalpy's mean size, so a lack of growth, or etching, may be false even where they agree. This model missed our pass mark against published processes (70% of each outcome right, and temperatures within 50 K, better than guessing their median and 75% in order). So did an earlier version, whose cases guided its changes. It ran at its own doses, on flat faces, and is fitted to no case, but wasn't built blind to any. Growth counted, self-limited or not, at any temperature that the paper tried, unless one foreign solid stayed favoured. The figures are rev-vdW-DF2's. Its new cases are too few for a pass. Of 6 processes that grew the metal, it grew it in 3, but all of those are just old cases with one more dose. In 6 that grew an oxide or a nitride, it grew no metal, but nothing else either. For 7 precursors, its temperatures of decomposition were a mean 219 K from the published ones (42% of the absolute temperature; +162 K with its sign), or 120 K (23%; +40 K) if their carbon can become graphite, against 85 K for guessing their median. Many of the published ones are only upper bounds, and one is disputed. On the old cases, which are no test of the changes, it grew the metal in 19 of the 24 that did (RPBE in 4, and rev-vdW-DF2 in 2 if every adsorbate crowds every other), and wrongly in 3 of the 11 that didn't. It was off by 78 K (16%; +58 K) in 18 lowest reported temperatures of growth, against 47 K for guessing, and by 267 K (50%; +255 K) in 8 of decomposition, or 126 K (24%; +37 K) with graphite, against 86 K. Temperatures outside 50 to 650 °C count as those ends, and without graphite 9 of the 15 precursors didn't decompose below 650 °C. Most of the processes that grew the metal burn the ligands of Ru, Rh or Ir, and none confirms the model's growth from a chloride, or of a silicide or an aluminide. The model also missed our pass mark on published processes for Co, Cu, Ni, Pt, W and four nitrides, with no silicide or aluminide among them. They were listed beforehand, but the model was then changed after runs on closely related cycles, and a few weren't calculated. In rev-vdW-DF2 it grew the metal in 13 of 15 that did (7 if every adsorbate crowds every other, and 4 in RPBE), though two of those were only a Cu precursor's own decomposition. The count stayed at 13 until more of nitrogen's steps were added, which made it 14, but that came after these results had been seen, so the gain is no test. It grew the metal in just 2 of 12 more that had been set aside as poorer tests. It grew a conducting nitride in 2 of 10 that did, and only from 450 °C. Of 28 that gave an oxide, another nitride or nothing, it wrongly grew the conductor in 11 (4 with that crowding), and nothing in 14. With O₂ or O₃ as the only co-reactant, all 12 processes of Co, Cu, Ni and W really gave oxides, but it gave the metal in 7. It was off by a mean 122 K (23% of the absolute temperature; +89 K with its sign) in 11 lowest reported temperatures of growth, most of all on the nitrides, against 79 K for guessing their median. In 11 temperatures of decomposition, many only bounds and none on Cu or Ni, it was off by 264 K (51%; +264 K), or 135 K (26%; +84 K) with graphite, against 66 K. Those figures count as 650 °C the 2 that didn't grow below that, and the 7 that didn't decompose (1 with graphite)."], "members": [{"member": "Cu(P(CH3)3)(acac)", "note": "With shared crowding, 923 K. Any metal from the precursor by itself grows at this compound face's rates, though it would soon cover the face, so such growth may be false. As the precursor lands, a ligand already lets go of much of its hold on the metal, so its binding includes that, and its first barriers aren't those of the whole molecule. Whether a search finds such a form is partly chance, and can make similar precursors' binding differ by over 2 eV. The precursor's carbon has no sink in the model's main runs, so any that stays shuts the face, and limits the growth by assumption. A lack of deposition by the precursor alone, or a window's upper end, is therefore no sign that it's stable. In the other limit, if its carbon can also become graphite with no barrier, which may be too easy, the precursor alone still stops up to 650 °C in rev-vdW-DF2. Other residues, or fragments that don't reach bare C, can still shut the face, so that is no sign of stability either. Near or below the simulated amounts of Cu* and O*, DFT's layers rebuild the face or react, so their saturation is unsure, and a real face may go on reacting.", "rev-vdW-DF2": 848.0, "r²SCAN+rVV10": 923.0, "optB88-vdW": 873.0, "RPBE": 873.0}, {"member": "Cu(P(CH3)3)Cp", "note": "No temperature can be given in rev-vdW-DF2, r²SCAN+rVV10, optB88-vdW and RPBE. As the precursor lands, a ligand already lets go of much of its hold on the metal, so its binding includes that, and its first barriers aren't those of the whole molecule. Whether a search finds such a form is partly chance, and can make similar precursors' binding differ by over 2 eV. The precursor's carbon has no sink in the model's main runs, so any that stays shuts the face, and limits the growth by assumption. A lack of deposition by the precursor alone, or a window's upper end, is therefore no sign that it's stable. In the other limit, if its carbon can also become graphite with no barrier, which may be too easy, the precursor alone first goes on depositing at 350 °C in rev-vdW-DF2. Only bare C atoms and chains become graphite, so any other fragments can jam the face, and delay that by over 100 K. Near or below the simulated amounts of Cu*, DFT's layers rebuild the face or react, so their saturation is unsure, and a real face may go on reacting."}, {"member": "Cu(acac)2", "note": "No temperature can be given in r²SCAN+rVV10. With shared crowding, none. Any metal from the precursor by itself grows at this compound face's rates, though it would soon cover the face, so such growth may be false. As the precursor lands, a ligand already lets go of much of its hold on the metal, so its binding includes that, and its first barriers aren't those of the whole molecule. Whether a search finds such a form is partly chance, and can make similar precursors' binding differ by over 2 eV. The precursor's carbon has no sink in the model's main runs, so any that stays shuts the face, and limits the growth by assumption. A lack of deposition by the precursor alone, or a window's upper end, is therefore no sign that it's stable. In the other limit, if its carbon can also become graphite with no barrier, which may be too easy, the precursor alone still stops up to 650 °C in rev-vdW-DF2. Other residues, or fragments that don't reach bare C, can still shut the face, so that is no sign of stability either. Near or below the simulated amounts of Cu* and O*, DFT's layers rebuild the face or react, so their saturation is unsure, and a real face may go on reacting.", "rev-vdW-DF2": 873.0, "optB88-vdW": 898.0, "RPBE": 873.0}, {"member": "Cu(dmap)2", "note": "No temperature can be given in rev-vdW-DF2, r²SCAN+rVV10, optB88-vdW and RPBE. As the precursor lands, a ligand already lets go of much of its hold on the metal, so its binding includes that, and its first barriers aren't those of the whole molecule. Whether a search finds such a form is partly chance, and can make similar precursors' binding differ by over 2 eV. The precursor's carbon has no sink in the model's main runs, so any that stays shuts the face, and limits the growth by assumption. A lack of deposition by the precursor alone, or a window's upper end, is therefore no sign that it's stable. In the other limit, if its carbon can also become graphite with no barrier, which may be too easy, the precursor alone still stops up to 650 °C in rev-vdW-DF2. Other residues, or fragments that don't reach bare C, can still shut the face, so that is no sign of stability either. Near or below the simulated amounts of Cu*, dmap* and O*, DFT's layers rebuild the face or react, so their saturation is unsure, and a real face may go on reacting."}, {"member": "Cu(hfac)(cod)", "note": "No temperature can be given in rev-vdW-DF2, r²SCAN+rVV10, optB88-vdW and RPBE. As the precursor lands, a ligand already lets go of much of its hold on the metal, so its binding includes that, and its first barriers aren't those of the whole molecule. Whether a search finds such a form is partly chance, and can make similar precursors' binding differ by over 2 eV. The precursor's carbon has no sink in the model's main runs, so any that stays shuts the face, and limits the growth by assumption. A lack of deposition by the precursor alone, or a window's upper end, is therefore no sign that it's stable. In the other limit, if its carbon can also become graphite with no barrier, which may be too easy, the precursor alone still stops up to 650 °C in rev-vdW-DF2. Other residues, or fragments that don't reach bare C, can still shut the face, so that is no sign of stability either. Near or below the simulated amounts of F* and O*, DFT's layers rebuild the face or react, so their saturation is unsure, and a real face may go on reacting."}, {"member": "Cu(hfac)(vtms)", "note": "No temperature can be given in rev-vdW-DF2, r²SCAN+rVV10, optB88-vdW and RPBE. As the precursor lands, a ligand already lets go of much of its hold on the metal, so its binding includes that, and its first barriers aren't those of the whole molecule. Whether a search finds such a form is partly chance, and can make similar precursors' binding differ by over 2 eV. The precursor's carbon has no sink in the model's main runs, so any that stays shuts the face, and limits the growth by assumption. A lack of deposition by the precursor alone, or a window's upper end, is therefore no sign that it's stable. In the other limit, if its carbon can also become graphite with no barrier, which may be too easy, the precursor alone still stops up to 650 °C in rev-vdW-DF2. Other residues, or fragments that don't reach bare C, can still shut the face, so that is no sign of stability either. Near or below the simulated amounts of F* and O*, DFT's layers rebuild the face or react, so their saturation is unsure, and a real face may go on reacting."}, {"member": "Cu(hfac)2", "note": "No temperature can be given in rev-vdW-DF2, r²SCAN+rVV10, optB88-vdW and RPBE. As the precursor lands, a ligand already lets go of much of its hold on the metal, so its binding includes that, and its first barriers aren't those of the whole molecule. Whether a search finds such a form is partly chance, and can make similar precursors' binding differ by over 2 eV. The precursor's carbon has no sink in the model's main runs, so any that stays shuts the face, and limits the growth by assumption. A lack of deposition by the precursor alone, or a window's upper end, is therefore no sign that it's stable. In the other limit, if its carbon can also become graphite with no barrier, which may be too easy, the precursor alone still stops up to 650 °C in rev-vdW-DF2. Other residues, or fragments that don't reach bare C, can still shut the face, so that is no sign of stability either. Near or below the simulated amounts of F* and O*, DFT's layers rebuild the face or react, so their saturation is unsure, and a real face may go on reacting."}, {"member": "[Cu(Me-amd)]2", "note": "With shared crowding, 523 K. Any metal from the precursor by itself grows at this compound face's rates, though it would soon cover the face, so such growth may be false. As the precursor lands, a ligand already lets go of much of its hold on the metal, so its binding includes that, and its first barriers aren't those of the whole molecule. Whether a search finds such a form is partly chance, and can make similar precursors' binding differ by over 2 eV. The precursor's carbon has no sink in the model's main runs, so any that stays shuts the face, and limits the growth by assumption. A lack of deposition by the precursor alone, or a window's upper end, is therefore no sign that it's stable. In the other limit, if its carbon can also become graphite with no barrier, which may be too easy, the precursor alone first goes on depositing at 400 °C in rev-vdW-DF2. Only bare C atoms and chains become graphite, so any other fragments can jam the face, and delay that by over 100 K. Near or below the simulated amounts of Cu*, Me-amd*, C* and N*, DFT's layers rebuild the face or react, so their saturation is unsure, and a real face may go on reacting.", "rev-vdW-DF2": 673.0, "r²SCAN+rVV10": 723.0, "optB88-vdW": 423.0, "RPBE": 523.0}, {"member": "[Cu(iPr-amd)]2", "note": "With shared crowding, 648 K. Any metal from the precursor by itself grows at this compound face's rates, though it would soon cover the face, so such growth may be false. As the precursor lands, a ligand already lets go of much of its hold on the metal, so its binding includes that, and its first barriers aren't those of the whole molecule. Whether a search finds such a form is partly chance, and can make similar precursors' binding differ by over 2 eV. The precursor's carbon has no sink in the model's main runs, so any that stays shuts the face, and limits the growth by assumption. A lack of deposition by the precursor alone, or a window's upper end, is therefore no sign that it's stable. In the other limit, if its carbon can also become graphite with no barrier, which may be too easy, the precursor alone first goes on depositing at 400 °C in rev-vdW-DF2. Only bare C atoms and chains become graphite, so any other fragments can jam the face, and delay that by over 100 K. Near or below the simulated amounts of Cu*, N(CH3)2*, C* and N*, DFT's layers rebuild the face or react, so their saturation is unsure, and a real face may go on reacting.", "rev-vdW-DF2": 598.0, "r²SCAN+rVV10": 498.0, "optB88-vdW": 623.0, "RPBE": 523.0}, {"member": "[CuCl]3", "note": "None up to 923 K in RPBE. For this halide the functionals may err downhill. rev-vdW-DF2's enthalpy of 1/4 [CuCl]4(g) → Cu(s) + 1/2 Cl2(g) at 25 °C is 0.72 eV, 28% under ωB97M-V's 1.00 (which uses the metal's measured sublimation), and optB88-vdW's is near it. So their growth, above all by the precursor alone, may be false or begin too cold. Any metal from the precursor by itself grows at this compound face's rates, though it would soon cover the face, so such growth may be false. In rev-vdW-DF2 CuCl's dose is over 10,000 times its vapour pressure at 50 °C, so it would probably just condense there. The model doesn't let it, so any growth there may be false. Near or below the simulated amounts of Cu* and Cl*, DFT's layers rebuild the face or react, so their saturation is unsure, and a real face may go on reacting.", "rev-vdW-DF2": 748.0, "r²SCAN+rVV10": 798.0, "optB88-vdW": 798.0}, {"member": "[CuI]3", "note": "Perhaps lower in rev-vdW-DF2 and r²SCAN+rVV10. For this halide the functionals may err downhill. rev-vdW-DF2's enthalpy of 1/4 [CuI]4(g) → Cu(s) + 1/2 I2(g) at 25 °C is 0.16 eV, 62% under ωB97M-V's 0.42 (which uses the metal's measured sublimation), and optB88-vdW's is near it. So their growth, above all by the precursor alone, may be false or begin too cold. Any metal from the precursor by itself grows at this compound face's rates, though it would soon cover the face, so such growth may be false. In rev-vdW-DF2 CuI's dose is over 10,000 times its vapour pressure at 50 to 175 °C, so it would probably just condense there. The model doesn't let it, so any growth there may be false. Near or below the simulated amounts of Cu* and I*, DFT's layers rebuild the face or react, so their saturation is unsure, and a real face may go on reacting.", "rev-vdW-DF2": 323.0, "r²SCAN+rVV10": 323.0, "optB88-vdW": 348.0, "RPBE": 498.0}], "agreement": {"margin": 25.0, "all methods but RPBE": {"on_each_member's_sign": {"agree": 6, "disagree": 0}, "on_each_pair's_order": {"agree": 13, "disagree": 1, "too_close_to_tell": 1}}, "all methods": {"on_each_member's_sign": {"agree": 6, "disagree": 0}, "on_each_pair's_order": {"agree": 11, "disagree": 1, "too_close_to_tell": 3}}, "optB88-vdW against rev-vdW-DF2": {"on_each_member's_sign": {"agree": 6, "disagree": 0}, "on_each_pair's_order": {"agree": 13, "disagree": 1, "too_close_to_tell": 1}, "mean_difference": -16.7, "mean_absolute_difference_as_percent_of_the_mean_size": 9.8, "mean_absolute_difference_in_changes_between_members_as_percent_of_their_mean_size": 42.0}, "r²SCAN+rVV10 against rev-vdW-DF2": {"on_each_member's_sign": {"agree": 5, "disagree": 0}, "on_each_pair's_order": {"agree": 10, "disagree": 0}, "mean_difference": 15.0, "mean_absolute_difference_as_percent_of_the_mean_size": 8.6, "mean_absolute_difference_in_changes_between_members_as_percent_of_their_mean_size": 33.3}, "RPBE against rev-vdW-DF2": {"on_each_member's_sign": {"agree": 5, "disagree": 0}, "on_each_pair's_order": {"agree": 6, "disagree": 0, "too_close_to_tell": 4}, "mean_difference": -5.0, "mean_absolute_difference_as_percent_of_the_mean_size": 12.8, "mean_absolute_difference_in_changes_between_members_as_percent_of_their_mean_size": 55.6}}}, {"quantity": "the lowest temperature at which one dose of the precursor by itself leaves a C atom a nm² in broken ligands, in K", "methods_and_checks": ["Our own mean-field simulations of thermal ALD on one face of the film, every 25 °C from 50 to 650 °C, with rate constants from plane-wave DFT: rev-vdW-DF2's structures and vibrations, and each functional's single points. Doses are 10 Pa of the precursor for 2 s and 100 Pa of each co-reactant for 10 s. optB88-vdW is close kin to rev-vdW-DF2, and RPBE has no dispersion, which can give a molecule a false barrier to landing. The model has only the film's own surface and buries free carbon only where a quantity says so, so it can miss the decomposition that ends a real window. It assumes that by-products never return, so that an uphill cycle can run, that a dose of Si or B limits itself, and that just one layer of a compound film can react in a cycle, and mixes freely. It also assumes that H and a co-reactant's own species don't crowd the precursor's, though in DFT's layers they do. Many windows rest on that, so a note gives rev-vdW-DF2's value with shared crowding where it differs. Each cycle has its own list of steps, whose choice can change a carbon-bearing precursor's growth hundreds of times, and decide whether there is any. A full layer can jam, since a step's products need their whole size in it, which can give a false lack of growth. Growth can be very sensitive to those sizes: making one residue 7% smaller cut one cycle's a hundredfold, and giving fragments that differ only in H their own sizes, in place of one, moved some onsets by over 200 K, in several functionals alike. Growth counts as the film's where it's near its composition, the precursor doesn't go on depositing with its residues, and no one foreign solid stays favoured, with over one atom a nm² of its foreign elements on the face, through all the doses (in unlimited growth, the precursor's) of the last cycle, or of most of the last ones where they swing. One usually is after some dose, so a real film may be impure. Growth doesn't count as self-limited where a longer dose of the precursor, or of a co-reactant with Al or Zn, was found to raise the deposit steeply, to several layers. All four functionals put every checked deposition from a halide, a carbonyl or RuO4 too far uphill, by about half of its enthalpy's mean size, so a lack of growth, or etching, may be false even where they agree. This model missed our pass mark against published processes (70% of each outcome right, and temperatures within 50 K, better than guessing their median and 75% in order). So did an earlier version, whose cases guided its changes. It ran at its own doses, on flat faces, and is fitted to no case, but wasn't built blind to any. Growth counted, self-limited or not, at any temperature that the paper tried, unless one foreign solid stayed favoured. The figures are rev-vdW-DF2's. Its new cases are too few for a pass. Of 6 processes that grew the metal, it grew it in 3, but all of those are just old cases with one more dose. In 6 that grew an oxide or a nitride, it grew no metal, but nothing else either. For 7 precursors, its temperatures of decomposition were a mean 219 K from the published ones (42% of the absolute temperature; +162 K with its sign), or 120 K (23%; +40 K) if their carbon can become graphite, against 85 K for guessing their median. Many of the published ones are only upper bounds, and one is disputed. On the old cases, which are no test of the changes, it grew the metal in 19 of the 24 that did (RPBE in 4, and rev-vdW-DF2 in 2 if every adsorbate crowds every other), and wrongly in 3 of the 11 that didn't. It was off by 78 K (16%; +58 K) in 18 lowest reported temperatures of growth, against 47 K for guessing, and by 267 K (50%; +255 K) in 8 of decomposition, or 126 K (24%; +37 K) with graphite, against 86 K. Temperatures outside 50 to 650 °C count as those ends, and without graphite 9 of the 15 precursors didn't decompose below 650 °C. Most of the processes that grew the metal burn the ligands of Ru, Rh or Ir, and none confirms the model's growth from a chloride, or of a silicide or an aluminide. The model also missed our pass mark on published processes for Co, Cu, Ni, Pt, W and four nitrides, with no silicide or aluminide among them. They were listed beforehand, but the model was then changed after runs on closely related cycles, and a few weren't calculated. In rev-vdW-DF2 it grew the metal in 13 of 15 that did (7 if every adsorbate crowds every other, and 4 in RPBE), though two of those were only a Cu precursor's own decomposition. The count stayed at 13 until more of nitrogen's steps were added, which made it 14, but that came after these results had been seen, so the gain is no test. It grew the metal in just 2 of 12 more that had been set aside as poorer tests. It grew a conducting nitride in 2 of 10 that did, and only from 450 °C. Of 28 that gave an oxide, another nitride or nothing, it wrongly grew the conductor in 11 (4 with that crowding), and nothing in 14. With O₂ or O₃ as the only co-reactant, all 12 processes of Co, Cu, Ni and W really gave oxides, but it gave the metal in 7. It was off by a mean 122 K (23% of the absolute temperature; +89 K with its sign) in 11 lowest reported temperatures of growth, most of all on the nitrides, against 79 K for guessing their median. In 11 temperatures of decomposition, many only bounds and none on Cu or Ni, it was off by 264 K (51%; +264 K), or 135 K (26%; +84 K) with graphite, against 66 K. Those figures count as 650 °C the 2 that didn't grow below that, and the 7 that didn't decompose (1 with graphite)."], "members": [{"member": "Cu(P(CH3)3)(acac)", "note": "Perhaps lower in rev-vdW-DF2, r²SCAN+rVV10 and optB88-vdW. Any metal from the precursor by itself grows at this compound face's rates, though it would soon cover the face, so such growth may be false. As the precursor lands, a ligand already lets go of much of its hold on the metal, so its binding includes that, and its first barriers aren't those of the whole molecule. Whether a search finds such a form is partly chance, and can make similar precursors' binding differ by over 2 eV. The precursor's carbon has no sink in the model's main runs, so any that stays shuts the face, and limits the growth by assumption. A lack of deposition by the precursor alone, or a window's upper end, is therefore no sign that it's stable. In the other limit, if its carbon can also become graphite with no barrier, which may be too easy, the precursor alone still stops up to 650 °C in rev-vdW-DF2. Other residues, or fragments that don't reach bare C, can still shut the face, so that is no sign of stability either. Near or below the simulated amounts of Cu* and O*, DFT's layers rebuild the face or react, so their saturation is unsure, and a real face may go on reacting.", "rev-vdW-DF2": 323.0, "r²SCAN+rVV10": 323.0, "optB88-vdW": 323.0, "RPBE": 373.0}, {"member": "Cu(P(CH3)3)Cp", "note": "As the precursor lands, a ligand already lets go of much of its hold on the metal, so its binding includes that, and its first barriers aren't those of the whole molecule. Whether a search finds such a form is partly chance, and can make similar precursors' binding differ by over 2 eV. The precursor's carbon has no sink in the model's main runs, so any that stays shuts the face, and limits the growth by assumption. A lack of deposition by the precursor alone, or a window's upper end, is therefore no sign that it's stable. In the other limit, if its carbon can also become graphite with no barrier, which may be too easy, the precursor alone first goes on depositing at 350 °C in rev-vdW-DF2. Only bare C atoms and chains become graphite, so any other fragments can jam the face, and delay that by over 100 K. Near or below the simulated amounts of Cu*, DFT's layers rebuild the face or react, so their saturation is unsure, and a real face may go on reacting.", "rev-vdW-DF2": 448.0, "r²SCAN+rVV10": 448.0, "optB88-vdW": 473.0, "RPBE": 448.0}, {"member": "Cu(acac)2", "note": "Perhaps lower in rev-vdW-DF2, r²SCAN+rVV10 and optB88-vdW. Any metal from the precursor by itself grows at this compound face's rates, though it would soon cover the face, so such growth may be false. As the precursor lands, a ligand already lets go of much of its hold on the metal, so its binding includes that, and its first barriers aren't those of the whole molecule. Whether a search finds such a form is partly chance, and can make similar precursors' binding differ by over 2 eV. The precursor's carbon has no sink in the model's main runs, so any that stays shuts the face, and limits the growth by assumption. A lack of deposition by the precursor alone, or a window's upper end, is therefore no sign that it's stable. In the other limit, if its carbon can also become graphite with no barrier, which may be too easy, the precursor alone still stops up to 650 °C in rev-vdW-DF2. Other residues, or fragments that don't reach bare C, can still shut the face, so that is no sign of stability either. Near or below the simulated amounts of Cu* and O*, DFT's layers rebuild the face or react, so their saturation is unsure, and a real face may go on reacting.", "rev-vdW-DF2": 323.0, "r²SCAN+rVV10": 323.0, "optB88-vdW": 323.0, "RPBE": 373.0}, {"member": "Cu(dmap)2", "note": "None up to 923 K in RPBE. With shared crowding, none. As the precursor lands, a ligand already lets go of much of its hold on the metal, so its binding includes that, and its first barriers aren't those of the whole molecule. Whether a search finds such a form is partly chance, and can make similar precursors' binding differ by over 2 eV. The precursor's carbon has no sink in the model's main runs, so any that stays shuts the face, and limits the growth by assumption. A lack of deposition by the precursor alone, or a window's upper end, is therefore no sign that it's stable. In the other limit, if its carbon can also become graphite with no barrier, which may be too easy, the precursor alone still stops up to 650 °C in rev-vdW-DF2. Other residues, or fragments that don't reach bare C, can still shut the face, so that is no sign of stability either. Near or below the simulated amounts of Cu*, dmap* and O*, DFT's layers rebuild the face or react, so their saturation is unsure, and a real face may go on reacting.", "rev-vdW-DF2": 423.0, "r²SCAN+rVV10": 423.0, "optB88-vdW": 398.0}, {"member": "Cu(hfac)(cod)", "note": "Perhaps lower in rev-vdW-DF2, r²SCAN+rVV10, optB88-vdW and RPBE. As the precursor lands, a ligand already lets go of much of its hold on the metal, so its binding includes that, and its first barriers aren't those of the whole molecule. Whether a search finds such a form is partly chance, and can make similar precursors' binding differ by over 2 eV. The precursor's carbon has no sink in the model's main runs, so any that stays shuts the face, and limits the growth by assumption. A lack of deposition by the precursor alone, or a window's upper end, is therefore no sign that it's stable. In the other limit, if its carbon can also become graphite with no barrier, which may be too easy, the precursor alone still stops up to 650 °C in rev-vdW-DF2. Other residues, or fragments that don't reach bare C, can still shut the face, so that is no sign of stability either. Near or below the simulated amounts of F* and O*, DFT's layers rebuild the face or react, so their saturation is unsure, and a real face may go on reacting.", "rev-vdW-DF2": 323.0, "r²SCAN+rVV10": 323.0, "optB88-vdW": 323.0, "RPBE": 323.0}, {"member": "Cu(hfac)(vtms)", "note": "Perhaps lower in rev-vdW-DF2, r²SCAN+rVV10, optB88-vdW and RPBE. As the precursor lands, a ligand already lets go of much of its hold on the metal, so its binding includes that, and its first barriers aren't those of the whole molecule. Whether a search finds such a form is partly chance, and can make similar precursors' binding differ by over 2 eV. The precursor's carbon has no sink in the model's main runs, so any that stays shuts the face, and limits the growth by assumption. A lack of deposition by the precursor alone, or a window's upper end, is therefore no sign that it's stable. In the other limit, if its carbon can also become graphite with no barrier, which may be too easy, the precursor alone still stops up to 650 °C in rev-vdW-DF2. Other residues, or fragments that don't reach bare C, can still shut the face, so that is no sign of stability either. Near or below the simulated amounts of F* and O*, DFT's layers rebuild the face or react, so their saturation is unsure, and a real face may go on reacting.", "rev-vdW-DF2": 323.0, "r²SCAN+rVV10": 323.0, "optB88-vdW": 323.0, "RPBE": 323.0}, {"member": "Cu(hfac)2", "note": "Perhaps lower in rev-vdW-DF2, r²SCAN+rVV10, optB88-vdW and RPBE. As the precursor lands, a ligand already lets go of much of its hold on the metal, so its binding includes that, and its first barriers aren't those of the whole molecule. Whether a search finds such a form is partly chance, and can make similar precursors' binding differ by over 2 eV. The precursor's carbon has no sink in the model's main runs, so any that stays shuts the face, and limits the growth by assumption. A lack of deposition by the precursor alone, or a window's upper end, is therefore no sign that it's stable. In the other limit, if its carbon can also become graphite with no barrier, which may be too easy, the precursor alone still stops up to 650 °C in rev-vdW-DF2. Other residues, or fragments that don't reach bare C, can still shut the face, so that is no sign of stability either. Near or below the simulated amounts of F* and O*, DFT's layers rebuild the face or react, so their saturation is unsure, and a real face may go on reacting.", "rev-vdW-DF2": 323.0, "r²SCAN+rVV10": 323.0, "optB88-vdW": 323.0, "RPBE": 323.0}, {"member": "[Cu(Me-amd)]2", "note": "Any metal from the precursor by itself grows at this compound face's rates, though it would soon cover the face, so such growth may be false. As the precursor lands, a ligand already lets go of much of its hold on the metal, so its binding includes that, and its first barriers aren't those of the whole molecule. Whether a search finds such a form is partly chance, and can make similar precursors' binding differ by over 2 eV. The precursor's carbon has no sink in the model's main runs, so any that stays shuts the face, and limits the growth by assumption. A lack of deposition by the precursor alone, or a window's upper end, is therefore no sign that it's stable. In the other limit, if its carbon can also become graphite with no barrier, which may be too easy, the precursor alone first goes on depositing at 400 °C in rev-vdW-DF2. Only bare C atoms and chains become graphite, so any other fragments can jam the face, and delay that by over 100 K. Near or below the simulated amounts of Cu*, Me-amd*, C* and N*, DFT's layers rebuild the face or react, so their saturation is unsure, and a real face may go on reacting.", "rev-vdW-DF2": 398.0, "r²SCAN+rVV10": 373.0, "optB88-vdW": 398.0, "RPBE": 448.0}, {"member": "[Cu(iPr-amd)]2", "note": "With shared crowding, 498 K. Any metal from the precursor by itself grows at this compound face's rates, though it would soon cover the face, so such growth may be false. As the precursor lands, a ligand already lets go of much of its hold on the metal, so its binding includes that, and its first barriers aren't those of the whole molecule. Whether a search finds such a form is partly chance, and can make similar precursors' binding differ by over 2 eV. The precursor's carbon has no sink in the model's main runs, so any that stays shuts the face, and limits the growth by assumption. A lack of deposition by the precursor alone, or a window's upper end, is therefore no sign that it's stable. In the other limit, if its carbon can also become graphite with no barrier, which may be too easy, the precursor alone first goes on depositing at 400 °C in rev-vdW-DF2. Only bare C atoms and chains become graphite, so any other fragments can jam the face, and delay that by over 100 K. Near or below the simulated amounts of Cu*, N(CH3)2*, C* and N*, DFT's layers rebuild the face or react, so their saturation is unsure, and a real face may go on reacting.", "rev-vdW-DF2": 398.0, "r²SCAN+rVV10": 423.0, "optB88-vdW": 398.0, "RPBE": 448.0}], "agreement": {"margin": 25.0, "all methods but RPBE": {"on_each_member's_sign": {"agree": 9, "disagree": 0}, "on_each_pair's_order": {"agree": 21, "disagree": 0, "too_close_to_tell": 15}}, "all methods": {"on_each_member's_sign": {"agree": 9, "disagree": 0}, "on_each_pair's_order": {"agree": 20, "disagree": 0, "too_close_to_tell": 16}}, "r²SCAN+rVV10 against rev-vdW-DF2": {"on_each_member's_sign": {"agree": 9, "disagree": 0}, "on_each_pair's_order": {"agree": 21, "disagree": 0, "too_close_to_tell": 15}, "mean_difference": 0.0, "mean_absolute_difference_as_percent_of_the_mean_size": 1.5, "mean_absolute_difference_in_changes_between_members_as_percent_of_their_mean_size": 19.5}, "optB88-vdW against rev-vdW-DF2": {"on_each_member's_sign": {"agree": 9, "disagree": 0}, "on_each_pair's_order": {"agree": 22, "disagree": 0, "too_close_to_tell": 14}, "mean_difference": 0.0, "mean_absolute_difference_as_percent_of_the_mean_size": 1.5, "mean_absolute_difference_in_changes_between_members_as_percent_of_their_mean_size": 19.5}, "RPBE against rev-vdW-DF2": {"on_each_member's_sign": {"agree": 8, "disagree": 0}, "on_each_pair's_order": {"agree": 15, "disagree": 0, "too_close_to_tell": 13}, "mean_difference": 25.0, "mean_absolute_difference_as_percent_of_the_mean_size": 7.0, "mean_absolute_difference_in_changes_between_members_as_percent_of_their_mean_size": 54.2}}}, {"quantity": "the lowest temperature at which the precursor by itself goes on depositing if its carbon can also become graphite with no barrier, in K", "methods_and_checks": ["Our own mean-field simulations of thermal ALD on one face of the film, every 25 °C from 50 to 650 °C, with rate constants from plane-wave DFT: rev-vdW-DF2's structures and vibrations, and each functional's single points. Doses are 10 Pa of the precursor for 2 s and 100 Pa of each co-reactant for 10 s. optB88-vdW is close kin to rev-vdW-DF2, and RPBE has no dispersion, which can give a molecule a false barrier to landing. The model has only the film's own surface and buries free carbon only where a quantity says so, so it can miss the decomposition that ends a real window. It assumes that by-products never return, so that an uphill cycle can run, that a dose of Si or B limits itself, and that just one layer of a compound film can react in a cycle, and mixes freely. It also assumes that H and a co-reactant's own species don't crowd the precursor's, though in DFT's layers they do. Many windows rest on that, so a note gives rev-vdW-DF2's value with shared crowding where it differs. Each cycle has its own list of steps, whose choice can change a carbon-bearing precursor's growth hundreds of times, and decide whether there is any. A full layer can jam, since a step's products need their whole size in it, which can give a false lack of growth. Growth can be very sensitive to those sizes: making one residue 7% smaller cut one cycle's a hundredfold, and giving fragments that differ only in H their own sizes, in place of one, moved some onsets by over 200 K, in several functionals alike. Growth counts as the film's where it's near its composition, the precursor doesn't go on depositing with its residues, and no one foreign solid stays favoured, with over one atom a nm² of its foreign elements on the face, through all the doses (in unlimited growth, the precursor's) of the last cycle, or of most of the last ones where they swing. One usually is after some dose, so a real film may be impure. Growth doesn't count as self-limited where a longer dose of the precursor, or of a co-reactant with Al or Zn, was found to raise the deposit steeply, to several layers. All four functionals put every checked deposition from a halide, a carbonyl or RuO4 too far uphill, by about half of its enthalpy's mean size, so a lack of growth, or etching, may be false even where they agree. This model missed our pass mark against published processes (70% of each outcome right, and temperatures within 50 K, better than guessing their median and 75% in order). So did an earlier version, whose cases guided its changes. It ran at its own doses, on flat faces, and is fitted to no case, but wasn't built blind to any. Growth counted, self-limited or not, at any temperature that the paper tried, unless one foreign solid stayed favoured. The figures are rev-vdW-DF2's. Its new cases are too few for a pass. Of 6 processes that grew the metal, it grew it in 3, but all of those are just old cases with one more dose. In 6 that grew an oxide or a nitride, it grew no metal, but nothing else either. For 7 precursors, its temperatures of decomposition were a mean 219 K from the published ones (42% of the absolute temperature; +162 K with its sign), or 120 K (23%; +40 K) if their carbon can become graphite, against 85 K for guessing their median. Many of the published ones are only upper bounds, and one is disputed. On the old cases, which are no test of the changes, it grew the metal in 19 of the 24 that did (RPBE in 4, and rev-vdW-DF2 in 2 if every adsorbate crowds every other), and wrongly in 3 of the 11 that didn't. It was off by 78 K (16%; +58 K) in 18 lowest reported temperatures of growth, against 47 K for guessing, and by 267 K (50%; +255 K) in 8 of decomposition, or 126 K (24%; +37 K) with graphite, against 86 K. Temperatures outside 50 to 650 °C count as those ends, and without graphite 9 of the 15 precursors didn't decompose below 650 °C. Most of the processes that grew the metal burn the ligands of Ru, Rh or Ir, and none confirms the model's growth from a chloride, or of a silicide or an aluminide. The model also missed our pass mark on published processes for Co, Cu, Ni, Pt, W and four nitrides, with no silicide or aluminide among them. They were listed beforehand, but the model was then changed after runs on closely related cycles, and a few weren't calculated. In rev-vdW-DF2 it grew the metal in 13 of 15 that did (7 if every adsorbate crowds every other, and 4 in RPBE), though two of those were only a Cu precursor's own decomposition. The count stayed at 13 until more of nitrogen's steps were added, which made it 14, but that came after these results had been seen, so the gain is no test. It grew the metal in just 2 of 12 more that had been set aside as poorer tests. It grew a conducting nitride in 2 of 10 that did, and only from 450 °C. Of 28 that gave an oxide, another nitride or nothing, it wrongly grew the conductor in 11 (4 with that crowding), and nothing in 14. With O₂ or O₃ as the only co-reactant, all 12 processes of Co, Cu, Ni and W really gave oxides, but it gave the metal in 7. It was off by a mean 122 K (23% of the absolute temperature; +89 K with its sign) in 11 lowest reported temperatures of growth, most of all on the nitrides, against 79 K for guessing their median. In 11 temperatures of decomposition, many only bounds and none on Cu or Ni, it was off by 264 K (51%; +264 K), or 135 K (26%; +84 K) with graphite, against 66 K. Those figures count as 650 °C the 2 that didn't grow below that, and the 7 that didn't decompose (1 with graphite)."], "members": [{"member": "Cu(P(CH3)3)(acac)", "note": "No temperature can be given in rev-vdW-DF2, r²SCAN+rVV10, optB88-vdW and RPBE. Any metal from the precursor by itself grows at this compound face's rates, though it would soon cover the face, so such growth may be false. As the precursor lands, a ligand already lets go of much of its hold on the metal, so its binding includes that, and its first barriers aren't those of the whole molecule. Whether a search finds such a form is partly chance, and can make similar precursors' binding differ by over 2 eV. The precursor's carbon has no sink in the model's main runs, so any that stays shuts the face, and limits the growth by assumption. A lack of deposition by the precursor alone, or a window's upper end, is therefore no sign that it's stable. In the other limit, if its carbon can also become graphite with no barrier, which may be too easy, the precursor alone still stops up to 650 °C in rev-vdW-DF2. Other residues, or fragments that don't reach bare C, can still shut the face, so that is no sign of stability either. Near or below the simulated amounts of Cu* and O*, DFT's layers rebuild the face or react, so their saturation is unsure, and a real face may go on reacting."}, {"member": "Cu(P(CH3)3)Cp", "note": "With shared crowding, 648 K. As the precursor lands, a ligand already lets go of much of its hold on the metal, so its binding includes that, and its first barriers aren't those of the whole molecule. Whether a search finds such a form is partly chance, and can make similar precursors' binding differ by over 2 eV. The precursor's carbon has no sink in the model's main runs, so any that stays shuts the face, and limits the growth by assumption. A lack of deposition by the precursor alone, or a window's upper end, is therefore no sign that it's stable. In the other limit, if its carbon can also become graphite with no barrier, which may be too easy, the precursor alone first goes on depositing at 350 °C in rev-vdW-DF2. Only bare C atoms and chains become graphite, so any other fragments can jam the face, and delay that by over 100 K. Near or below the simulated amounts of Cu*, DFT's layers rebuild the face or react, so their saturation is unsure, and a real face may go on reacting.", "rev-vdW-DF2": 623.0, "r²SCAN+rVV10": 673.0, "optB88-vdW": 598.0, "RPBE": 648.0}, {"member": "Cu(acac)2", "note": "No temperature can be given in rev-vdW-DF2, r²SCAN+rVV10, optB88-vdW and RPBE. Any metal from the precursor by itself grows at this compound face's rates, though it would soon cover the face, so such growth may be false. As the precursor lands, a ligand already lets go of much of its hold on the metal, so its binding includes that, and its first barriers aren't those of the whole molecule. Whether a search finds such a form is partly chance, and can make similar precursors' binding differ by over 2 eV. The precursor's carbon has no sink in the model's main runs, so any that stays shuts the face, and limits the growth by assumption. A lack of deposition by the precursor alone, or a window's upper end, is therefore no sign that it's stable. In the other limit, if its carbon can also become graphite with no barrier, which may be too easy, the precursor alone still stops up to 650 °C in rev-vdW-DF2. Other residues, or fragments that don't reach bare C, can still shut the face, so that is no sign of stability either. Near or below the simulated amounts of Cu* and O*, DFT's layers rebuild the face or react, so their saturation is unsure, and a real face may go on reacting."}, {"member": "Cu(dmap)2", "note": "No temperature can be given in rev-vdW-DF2, r²SCAN+rVV10, optB88-vdW and RPBE. As the precursor lands, a ligand already lets go of much of its hold on the metal, so its binding includes that, and its first barriers aren't those of the whole molecule. Whether a search finds such a form is partly chance, and can make similar precursors' binding differ by over 2 eV. The precursor's carbon has no sink in the model's main runs, so any that stays shuts the face, and limits the growth by assumption. A lack of deposition by the precursor alone, or a window's upper end, is therefore no sign that it's stable. In the other limit, if its carbon can also become graphite with no barrier, which may be too easy, the precursor alone still stops up to 650 °C in rev-vdW-DF2. Other residues, or fragments that don't reach bare C, can still shut the face, so that is no sign of stability either. Near or below the simulated amounts of Cu*, dmap* and O*, DFT's layers rebuild the face or react, so their saturation is unsure, and a real face may go on reacting."}, {"member": "Cu(hfac)(cod)", "note": "No temperature can be given in rev-vdW-DF2, r²SCAN+rVV10, optB88-vdW and RPBE. As the precursor lands, a ligand already lets go of much of its hold on the metal, so its binding includes that, and its first barriers aren't those of the whole molecule. Whether a search finds such a form is partly chance, and can make similar precursors' binding differ by over 2 eV. The precursor's carbon has no sink in the model's main runs, so any that stays shuts the face, and limits the growth by assumption. A lack of deposition by the precursor alone, or a window's upper end, is therefore no sign that it's stable. In the other limit, if its carbon can also become graphite with no barrier, which may be too easy, the precursor alone still stops up to 650 °C in rev-vdW-DF2. Other residues, or fragments that don't reach bare C, can still shut the face, so that is no sign of stability either. Near or below the simulated amounts of F* and O*, DFT's layers rebuild the face or react, so their saturation is unsure, and a real face may go on reacting."}, {"member": "Cu(hfac)(vtms)", "note": "No temperature can be given in rev-vdW-DF2, r²SCAN+rVV10, optB88-vdW and RPBE. As the precursor lands, a ligand already lets go of much of its hold on the metal, so its binding includes that, and its first barriers aren't those of the whole molecule. Whether a search finds such a form is partly chance, and can make similar precursors' binding differ by over 2 eV. The precursor's carbon has no sink in the model's main runs, so any that stays shuts the face, and limits the growth by assumption. A lack of deposition by the precursor alone, or a window's upper end, is therefore no sign that it's stable. In the other limit, if its carbon can also become graphite with no barrier, which may be too easy, the precursor alone still stops up to 650 °C in rev-vdW-DF2. Other residues, or fragments that don't reach bare C, can still shut the face, so that is no sign of stability either. Near or below the simulated amounts of F* and O*, DFT's layers rebuild the face or react, so their saturation is unsure, and a real face may go on reacting."}, {"member": "Cu(hfac)2", "note": "No temperature can be given in rev-vdW-DF2, r²SCAN+rVV10, optB88-vdW and RPBE. As the precursor lands, a ligand already lets go of much of its hold on the metal, so its binding includes that, and its first barriers aren't those of the whole molecule. Whether a search finds such a form is partly chance, and can make similar precursors' binding differ by over 2 eV. The precursor's carbon has no sink in the model's main runs, so any that stays shuts the face, and limits the growth by assumption. A lack of deposition by the precursor alone, or a window's upper end, is therefore no sign that it's stable. In the other limit, if its carbon can also become graphite with no barrier, which may be too easy, the precursor alone still stops up to 650 °C in rev-vdW-DF2. Other residues, or fragments that don't reach bare C, can still shut the face, so that is no sign of stability either. Near or below the simulated amounts of F* and O*, DFT's layers rebuild the face or react, so their saturation is unsure, and a real face may go on reacting."}, {"member": "[Cu(Me-amd)]2", "note": "With shared crowding, 523 K. Any metal from the precursor by itself grows at this compound face's rates, though it would soon cover the face, so such growth may be false. As the precursor lands, a ligand already lets go of much of its hold on the metal, so its binding includes that, and its first barriers aren't those of the whole molecule. Whether a search finds such a form is partly chance, and can make similar precursors' binding differ by over 2 eV. The precursor's carbon has no sink in the model's main runs, so any that stays shuts the face, and limits the growth by assumption. A lack of deposition by the precursor alone, or a window's upper end, is therefore no sign that it's stable. In the other limit, if its carbon can also become graphite with no barrier, which may be too easy, the precursor alone first goes on depositing at 400 °C in rev-vdW-DF2. Only bare C atoms and chains become graphite, so any other fragments can jam the face, and delay that by over 100 K. Near or below the simulated amounts of Cu*, Me-amd*, C* and N*, DFT's layers rebuild the face or react, so their saturation is unsure, and a real face may go on reacting.", "rev-vdW-DF2": 673.0, "r²SCAN+rVV10": 723.0, "optB88-vdW": 423.0, "RPBE": 523.0}, {"member": "[Cu(iPr-amd)]2", "note": "With shared crowding, 698 K. Any metal from the precursor by itself grows at this compound face's rates, though it would soon cover the face, so such growth may be false. As the precursor lands, a ligand already lets go of much of its hold on the metal, so its binding includes that, and its first barriers aren't those of the whole molecule. Whether a search finds such a form is partly chance, and can make similar precursors' binding differ by over 2 eV. The precursor's carbon has no sink in the model's main runs, so any that stays shuts the face, and limits the growth by assumption. A lack of deposition by the precursor alone, or a window's upper end, is therefore no sign that it's stable. In the other limit, if its carbon can also become graphite with no barrier, which may be too easy, the precursor alone first goes on depositing at 400 °C in rev-vdW-DF2. Only bare C atoms and chains become graphite, so any other fragments can jam the face, and delay that by over 100 K. Near or below the simulated amounts of Cu*, N(CH3)2*, C* and N*, DFT's layers rebuild the face or react, so their saturation is unsure, and a real face may go on reacting.", "rev-vdW-DF2": 673.0, "r²SCAN+rVV10": 498.0, "optB88-vdW": 723.0, "RPBE": 523.0}], "agreement": {"margin": 25.0, "all methods but RPBE": {"on_each_member's_sign": {"agree": 3, "disagree": 0}, "on_each_pair's_order": {"agree": 0, "disagree": 3}}, "all methods": {"on_each_member's_sign": {"agree": 3, "disagree": 0}, "on_each_pair's_order": {"agree": 0, "disagree": 3}}, "r²SCAN+rVV10 against rev-vdW-DF2": {"on_each_member's_sign": {"agree": 3, "disagree": 0}, "on_each_pair's_order": {"agree": 1, "disagree": 1, "too_close_to_tell": 1}, "mean_difference": -25.0, "mean_absolute_difference_as_percent_of_the_mean_size": 14.0, "mean_absolute_difference_in_changes_between_members_as_percent_of_their_mean_size": 450.0}, "optB88-vdW against rev-vdW-DF2": {"on_each_member's_sign": {"agree": 3, "disagree": 0}, "on_each_pair's_order": {"agree": 1, "disagree": 1, "too_close_to_tell": 1}, "mean_difference": -75.0, "mean_absolute_difference_as_percent_of_the_mean_size": 16.5, "mean_absolute_difference_in_changes_between_members_as_percent_of_their_mean_size": 600.0}, "RPBE against rev-vdW-DF2": {"on_each_member's_sign": {"agree": 3, "disagree": 0}, "on_each_pair's_order": {"agree": 0, "disagree": 2, "too_close_to_tell": 1}, "mean_difference": -91.7, "mean_absolute_difference_as_percent_of_the_mean_size": 16.5, "mean_absolute_difference_in_changes_between_members_as_percent_of_their_mean_size": 350.0}}}, {"quantity": "the width of the film's window of self-limited growth up to 400 °C, in K (25 for each temperature in it)", "methods_and_checks": ["Our own mean-field simulations of thermal ALD on one face of the film, every 25 °C from 50 to 650 °C, with rate constants from plane-wave DFT: rev-vdW-DF2's structures and vibrations, and each functional's single points. Doses are 10 Pa of the precursor for 2 s and 100 Pa of each co-reactant for 10 s. optB88-vdW is close kin to rev-vdW-DF2, and RPBE has no dispersion, which can give a molecule a false barrier to landing. The model has only the film's own surface and buries free carbon only where a quantity says so, so it can miss the decomposition that ends a real window. It assumes that by-products never return, so that an uphill cycle can run, that a dose of Si or B limits itself, and that just one layer of a compound film can react in a cycle, and mixes freely. It also assumes that H and a co-reactant's own species don't crowd the precursor's, though in DFT's layers they do. Many windows rest on that, so a note gives rev-vdW-DF2's value with shared crowding where it differs. Each cycle has its own list of steps, whose choice can change a carbon-bearing precursor's growth hundreds of times, and decide whether there is any. A full layer can jam, since a step's products need their whole size in it, which can give a false lack of growth. Growth can be very sensitive to those sizes: making one residue 7% smaller cut one cycle's a hundredfold, and giving fragments that differ only in H their own sizes, in place of one, moved some onsets by over 200 K, in several functionals alike. Growth counts as the film's where it's near its composition, the precursor doesn't go on depositing with its residues, and no one foreign solid stays favoured, with over one atom a nm² of its foreign elements on the face, through all the doses (in unlimited growth, the precursor's) of the last cycle, or of most of the last ones where they swing. One usually is after some dose, so a real film may be impure. Growth doesn't count as self-limited where a longer dose of the precursor, or of a co-reactant with Al or Zn, was found to raise the deposit steeply, to several layers. All four functionals put every checked deposition from a halide, a carbonyl or RuO4 too far uphill, by about half of its enthalpy's mean size, so a lack of growth, or etching, may be false even where they agree. This model missed our pass mark against published processes (70% of each outcome right, and temperatures within 50 K, better than guessing their median and 75% in order). So did an earlier version, whose cases guided its changes. It ran at its own doses, on flat faces, and is fitted to no case, but wasn't built blind to any. Growth counted, self-limited or not, at any temperature that the paper tried, unless one foreign solid stayed favoured. The figures are rev-vdW-DF2's. Its new cases are too few for a pass. Of 6 processes that grew the metal, it grew it in 3, but all of those are just old cases with one more dose. In 6 that grew an oxide or a nitride, it grew no metal, but nothing else either. For 7 precursors, its temperatures of decomposition were a mean 219 K from the published ones (42% of the absolute temperature; +162 K with its sign), or 120 K (23%; +40 K) if their carbon can become graphite, against 85 K for guessing their median. Many of the published ones are only upper bounds, and one is disputed. On the old cases, which are no test of the changes, it grew the metal in 19 of the 24 that did (RPBE in 4, and rev-vdW-DF2 in 2 if every adsorbate crowds every other), and wrongly in 3 of the 11 that didn't. It was off by 78 K (16%; +58 K) in 18 lowest reported temperatures of growth, against 47 K for guessing, and by 267 K (50%; +255 K) in 8 of decomposition, or 126 K (24%; +37 K) with graphite, against 86 K. Temperatures outside 50 to 650 °C count as those ends, and without graphite 9 of the 15 precursors didn't decompose below 650 °C. Most of the processes that grew the metal burn the ligands of Ru, Rh or Ir, and none confirms the model's growth from a chloride, or of a silicide or an aluminide. The model also missed our pass mark on published processes for Co, Cu, Ni, Pt, W and four nitrides, with no silicide or aluminide among them. They were listed beforehand, but the model was then changed after runs on closely related cycles, and a few weren't calculated. In rev-vdW-DF2 it grew the metal in 13 of 15 that did (7 if every adsorbate crowds every other, and 4 in RPBE), though two of those were only a Cu precursor's own decomposition. The count stayed at 13 until more of nitrogen's steps were added, which made it 14, but that came after these results had been seen, so the gain is no test. It grew the metal in just 2 of 12 more that had been set aside as poorer tests. It grew a conducting nitride in 2 of 10 that did, and only from 450 °C. Of 28 that gave an oxide, another nitride or nothing, it wrongly grew the conductor in 11 (4 with that crowding), and nothing in 14. With O₂ or O₃ as the only co-reactant, all 12 processes of Co, Cu, Ni and W really gave oxides, but it gave the metal in 7. It was off by a mean 122 K (23% of the absolute temperature; +89 K with its sign) in 11 lowest reported temperatures of growth, most of all on the nitrides, against 79 K for guessing their median. In 11 temperatures of decomposition, many only bounds and none on Cu or Ni, it was off by 264 K (51%; +264 K), or 135 K (26%; +84 K) with graphite, against 66 K. Those figures count as 650 °C the 2 that didn't grow below that, and the 7 that didn't decompose (1 with graphite)."], "members": [{"member": "Cu(P(CH3)3)(acac)", "note": "Any metal from the precursor by itself grows at this compound face's rates, though it would soon cover the face, so such growth may be false. As the precursor lands, a ligand already lets go of much of its hold on the metal, so its binding includes that, and its first barriers aren't those of the whole molecule. Whether a search finds such a form is partly chance, and can make similar precursors' binding differ by over 2 eV. The precursor's carbon has no sink in the model's main runs, so any that stays shuts the face, and limits the growth by assumption. A lack of deposition by the precursor alone, or a window's upper end, is therefore no sign that it's stable. In the other limit, if its carbon can also become graphite with no barrier, which may be too easy, the precursor alone still stops up to 650 °C in rev-vdW-DF2. Other residues, or fragments that don't reach bare C, can still shut the face, so that is no sign of stability either. Near or below the simulated amounts of Cu* and O*, DFT's layers rebuild the face or react, so their saturation is unsure, and a real face may go on reacting.", "rev-vdW-DF2": 0.0, "r²SCAN+rVV10": 0.0, "optB88-vdW": 0.0, "RPBE": 0.0}, {"member": "Cu(P(CH3)3)Cp", "note": "As the precursor lands, a ligand already lets go of much of its hold on the metal, so its binding includes that, and its first barriers aren't those of the whole molecule. Whether a search finds such a form is partly chance, and can make similar precursors' binding differ by over 2 eV. The precursor's carbon has no sink in the model's main runs, so any that stays shuts the face, and limits the growth by assumption. A lack of deposition by the precursor alone, or a window's upper end, is therefore no sign that it's stable. In the other limit, if its carbon can also become graphite with no barrier, which may be too easy, the precursor alone first goes on depositing at 350 °C in rev-vdW-DF2. Only bare C atoms and chains become graphite, so any other fragments can jam the face, and delay that by over 100 K. In rev-vdW-DF2 at 350 to 400 °C a dose converts or removes nearly all of the main solid in the one layer within reach, so with a deeper reach it might go on. Near or below the simulated amounts of Cu* and N(CH3)2*, DFT's layers rebuild the face or react, so their saturation is unsure, and a real face may go on reacting.", "rev-vdW-DF2": 0.0, "r²SCAN+rVV10": 0.0, "optB88-vdW": 0.0, "RPBE": 0.0}, {"member": "Cu(acac)2", "note": "Any metal from the precursor by itself grows at this compound face's rates, though it would soon cover the face, so such growth may be false. As the precursor lands, a ligand already lets go of much of its hold on the metal, so its binding includes that, and its first barriers aren't those of the whole molecule. Whether a search finds such a form is partly chance, and can make similar precursors' binding differ by over 2 eV. The precursor's carbon has no sink in the model's main runs, so any that stays shuts the face, and limits the growth by assumption. A lack of deposition by the precursor alone, or a window's upper end, is therefore no sign that it's stable. In the other limit, if its carbon can also become graphite with no barrier, which may be too easy, the precursor alone still stops up to 650 °C in rev-vdW-DF2. Other residues, or fragments that don't reach bare C, can still shut the face, so that is no sign of stability either. At 275 °C in RPBE the cycles don't settle, but swing, and their mean is given. Such swings need the model's uniform layer, and may not be real. Near or below the simulated amounts of Cu* and O*, DFT's layers rebuild the face or react, so their saturation is unsure, and a real face may go on reacting.", "rev-vdW-DF2": 0.0, "r²SCAN+rVV10": 0.0, "optB88-vdW": 0.0, "RPBE": 0.0}, {"member": "Cu(dmap)2", "note": "As the precursor lands, a ligand already lets go of much of its hold on the metal, so its binding includes that, and its first barriers aren't those of the whole molecule. Whether a search finds such a form is partly chance, and can make similar precursors' binding differ by over 2 eV. The precursor's carbon has no sink in the model's main runs, so any that stays shuts the face, and limits the growth by assumption. A lack of deposition by the precursor alone, or a window's upper end, is therefore no sign that it's stable. In the other limit, if its carbon can also become graphite with no barrier, which may be too easy, the precursor alone still stops up to 650 °C in rev-vdW-DF2. Other residues, or fragments that don't reach bare C, can still shut the face, so that is no sign of stability either. Near or below the simulated amounts of Cu*, dmap* and O*, DFT's layers rebuild the face or react, so their saturation is unsure, and a real face may go on reacting.", "rev-vdW-DF2": 0.0, "r²SCAN+rVV10": 0.0, "optB88-vdW": 0.0, "RPBE": 0.0}, {"member": "Cu(hfac)(cod)", "note": "As the precursor lands, a ligand already lets go of much of its hold on the metal, so its binding includes that, and its first barriers aren't those of the whole molecule. Whether a search finds such a form is partly chance, and can make similar precursors' binding differ by over 2 eV. The precursor's carbon has no sink in the model's main runs, so any that stays shuts the face, and limits the growth by assumption. A lack of deposition by the precursor alone, or a window's upper end, is therefore no sign that it's stable. In the other limit, if its carbon can also become graphite with no barrier, which may be too easy, the precursor alone still stops up to 650 °C in rev-vdW-DF2. Other residues, or fragments that don't reach bare C, can still shut the face, so that is no sign of stability either. Near or below the simulated amounts of F* and O*, DFT's layers rebuild the face or react, so their saturation is unsure, and a real face may go on reacting.", "rev-vdW-DF2": 0.0, "r²SCAN+rVV10": 0.0, "optB88-vdW": 0.0, "RPBE": 0.0}, {"member": "Cu(hfac)(vtms)", "note": "As the precursor lands, a ligand already lets go of much of its hold on the metal, so its binding includes that, and its first barriers aren't those of the whole molecule. Whether a search finds such a form is partly chance, and can make similar precursors' binding differ by over 2 eV. The precursor's carbon has no sink in the model's main runs, so any that stays shuts the face, and limits the growth by assumption. A lack of deposition by the precursor alone, or a window's upper end, is therefore no sign that it's stable. In the other limit, if its carbon can also become graphite with no barrier, which may be too easy, the precursor alone still stops up to 650 °C in rev-vdW-DF2. Other residues, or fragments that don't reach bare C, can still shut the face, so that is no sign of stability either. Near or below the simulated amounts of F* and O*, DFT's layers rebuild the face or react, so their saturation is unsure, and a real face may go on reacting.", "rev-vdW-DF2": 0.0, "r²SCAN+rVV10": 0.0, "optB88-vdW": 0.0, "RPBE": 0.0}, {"member": "Cu(hfac)2", "note": "As the precursor lands, a ligand already lets go of much of its hold on the metal, so its binding includes that, and its first barriers aren't those of the whole molecule. Whether a search finds such a form is partly chance, and can make similar precursors' binding differ by over 2 eV. The precursor's carbon has no sink in the model's main runs, so any that stays shuts the face, and limits the growth by assumption. A lack of deposition by the precursor alone, or a window's upper end, is therefore no sign that it's stable. In the other limit, if its carbon can also become graphite with no barrier, which may be too easy, the precursor alone still stops up to 650 °C in rev-vdW-DF2. Other residues, or fragments that don't reach bare C, can still shut the face, so that is no sign of stability either. Near or below the simulated amounts of F* and O*, DFT's layers rebuild the face or react, so their saturation is unsure, and a real face may go on reacting.", "rev-vdW-DF2": 0.0, "r²SCAN+rVV10": 0.0, "optB88-vdW": 0.0, "RPBE": 0.0}, {"member": "[Cu(Me-amd)]2", "note": "Any metal from the precursor by itself grows at this compound face's rates, though it would soon cover the face, so such growth may be false. As the precursor lands, a ligand already lets go of much of its hold on the metal, so its binding includes that, and its first barriers aren't those of the whole molecule. Whether a search finds such a form is partly chance, and can make similar precursors' binding differ by over 2 eV. The precursor's carbon has no sink in the model's main runs, so any that stays shuts the face, and limits the growth by assumption. A lack of deposition by the precursor alone, or a window's upper end, is therefore no sign that it's stable. In the other limit, if its carbon can also become graphite with no barrier, which may be too easy, the precursor alone first goes on depositing at 400 °C in rev-vdW-DF2. Only bare C atoms and chains become graphite, so any other fragments can jam the face, and delay that by over 100 K. Growth counts as self-limited at 300 to 400 °C in RPBE, though it's unlimited at a lower temperature. Only thresholds tell the two apart, so it may still rise in step with the dose. In rev-vdW-DF2 at 375 to 400 °C a dose converts or removes nearly all of the main solid in the one layer within reach, so with a deeper reach it might go on. Near or below the simulated amounts of Cu*, Me-amd*, C* and N*, DFT's layers rebuild the face or react, so their saturation is unsure, and a real face may go on reacting.", "rev-vdW-DF2": 0.0, "r²SCAN+rVV10": 0.0, "optB88-vdW": 0.0, "RPBE": 0.0}, {"member": "[Cu(iPr-amd)]2", "note": "Any metal from the precursor by itself grows at this compound face's rates, though it would soon cover the face, so such growth may be false. As the precursor lands, a ligand already lets go of much of its hold on the metal, so its binding includes that, and its first barriers aren't those of the whole molecule. Whether a search finds such a form is partly chance, and can make similar precursors' binding differ by over 2 eV. The precursor's carbon has no sink in the model's main runs, so any that stays shuts the face, and limits the growth by assumption. A lack of deposition by the precursor alone, or a window's upper end, is therefore no sign that it's stable. In the other limit, if its carbon can also become graphite with no barrier, which may be too easy, the precursor alone first goes on depositing at 400 °C in rev-vdW-DF2. Only bare C atoms and chains become graphite, so any other fragments can jam the face, and delay that by over 100 K. Growth counts as self-limited at 275 to 400 °C in RPBE, though it's unlimited at a lower temperature. Only thresholds tell the two apart, so it may still rise in step with the dose. At 300 °C in r²SCAN+rVV10; 325 °C in optB88-vdW the cycles don't settle, but swing, and their mean is given. Such swings need the model's uniform layer, and may not be real. In rev-vdW-DF2 at 350 to 400 °C a dose converts or removes nearly all of the main solid in the one layer within reach, so with a deeper reach it might go on. Near or below the simulated amounts of Cu*, N(CH3)2*, C* and N*, DFT's layers rebuild the face or react, so their saturation is unsure, and a real face may go on reacting.", "rev-vdW-DF2": 0.0, "r²SCAN+rVV10": 0.0, "optB88-vdW": 0.0, "RPBE": 0.0}, {"member": "[CuCl]3", "note": "For this halide the functionals may err downhill. rev-vdW-DF2's enthalpy of 1/4 [CuCl]4(g) → Cu(s) + 1/2 Cl2(g) at 25 °C is 0.72 eV, 28% under ωB97M-V's 1.00 (which uses the metal's measured sublimation), and optB88-vdW's is near it. So their growth, above all by the precursor alone, may be false or begin too cold. Any metal from the precursor by itself grows at this compound face's rates, though it would soon cover the face, so such growth may be false. In rev-vdW-DF2 CuCl's dose is over 10,000 times its vapour pressure at 50 °C, so it would probably just condense there. The model doesn't let it, so any growth there may be false. In rev-vdW-DF2 at 225 to 400 °C a dose converts or removes nearly all of the main solid in the one layer within reach, so with a deeper reach it might go on. Near or below the simulated amounts of Cu* and Cl*, DFT's layers rebuild the face or react, so their saturation is unsure, and a real face may go on reacting.", "rev-vdW-DF2": 0.0, "r²SCAN+rVV10": 0.0, "optB88-vdW": 0.0, "RPBE": 0.0}, {"member": "[CuI]3", "note": "For this halide the functionals may err downhill. rev-vdW-DF2's enthalpy of 1/4 [CuI]4(g) → Cu(s) + 1/2 I2(g) at 25 °C is 0.16 eV, 62% under ωB97M-V's 0.42 (which uses the metal's measured sublimation), and optB88-vdW's is near it. So their growth, above all by the precursor alone, may be false or begin too cold. Any metal from the precursor by itself grows at this compound face's rates, though it would soon cover the face, so such growth may be false. In rev-vdW-DF2 CuI's dose is over 10,000 times its vapour pressure at 50 to 175 °C, so it would probably just condense there. The model doesn't let it, so any growth there may be false. Near or below the simulated amounts of Cu* and I*, DFT's layers rebuild the face or react, so their saturation is unsure, and a real face may go on reacting.", "rev-vdW-DF2": 0.0, "r²SCAN+rVV10": 0.0, "optB88-vdW": 0.0, "RPBE": 0.0}], "agreement": {"margin": 25.0, "all methods but RPBE": {"on_each_member's_sign": {"agree": 0, "disagree": 0, "too_close_to_tell": 11}, "on_each_pair's_order": {"agree": 0, "disagree": 0, "too_close_to_tell": 55}}, "all methods": {"on_each_member's_sign": {"agree": 0, "disagree": 0, "too_close_to_tell": 11}, "on_each_pair's_order": {"agree": 0, "disagree": 0, "too_close_to_tell": 55}}, "r²SCAN+rVV10 against rev-vdW-DF2": {"on_each_member's_sign": {"agree": 0, "disagree": 0, "too_close_to_tell": 11}, "on_each_pair's_order": {"agree": 0, "disagree": 0, "too_close_to_tell": 55}, "mean_difference": 0.0, "mean_absolute_difference_as_percent_of_the_mean_size": null, "mean_absolute_difference_in_changes_between_members_as_percent_of_their_mean_size": null}, "optB88-vdW against rev-vdW-DF2": {"on_each_member's_sign": {"agree": 0, "disagree": 0, "too_close_to_tell": 11}, "on_each_pair's_order": {"agree": 0, "disagree": 0, "too_close_to_tell": 55}, "mean_difference": 0.0, "mean_absolute_difference_as_percent_of_the_mean_size": null, "mean_absolute_difference_in_changes_between_members_as_percent_of_their_mean_size": null}, "RPBE against rev-vdW-DF2": {"on_each_member's_sign": {"agree": 0, "disagree": 0, "too_close_to_tell": 11}, "on_each_pair's_order": {"agree": 0, "disagree": 0, "too_close_to_tell": 55}, "mean_difference": 0.0, "mean_absolute_difference_as_percent_of_the_mean_size": null, "mean_absolute_difference_in_changes_between_members_as_percent_of_their_mean_size": null}}}]}